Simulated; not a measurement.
{"series": "Wet etching by F⁻, with 6 further water molecules: Si–OSiH₃, with F or OSiH₃ on the centre", "what_changes": "the number of OSiH₃ groups on the centre", "about": "These values are gathered from the members' own records, and the series may have further members that aren't given here. A pair of members is compared in the methods that have both. The methods disagree on it if two put it in opposite orders, each by more than any stated margin, and it's otherwise too close to tell if one is within that margin. Signs are counted likewise. A percentage is null where the mean size is within the margin. Agreement between methods doesn't show that they're right.", "quantities": [{"quantity": "the free-energy barrier at 25 °C, in kJ/mol, as the largest rise from the separate reactants, their complex or an intermediate", "methods_and_checks": ["Each cluster is a free molecule, whose name gives the bond that breaks after a dash, or as atoms 1 and 2 of its SMILES, and one step's rate isn't a film's etch rate. The functionals' values are def2-TZVPD single points by PySCF 2.15.1, in SMD water unless another continuum is named, on B3LYP-D4's structures, which a learned potential proposed, and with B3LYP-D4's vibrations. Any CCSD(T) is Psi4 1.11's DLPNO, with MP2's correction to the basis limit and ωB97M-V's solvation. The separate reactants are the cluster alone, and the etchant with its waters, each at 1 mol/L but for water, which is pure. Every method's barrier is along the path whose top is the lowest found by ωB97M-V, though it may start from a minimum beside that path, and every method's highest free energy is on that same path, which needn't be the lowest by the other methods. These calculations missed their check against measurements. ωB97M-V's barriers are 13 kJ/mol (17%) off on average for molecules in water, and order 49 of 53 clearly different pairs rightly, but its differences are about as far off as the measured ones are large. Against films' etch rates it's 27 kJ/mol (30%) off for Si, Ge and their compounds, and 44 (54%) too low for metals' oxides. It orders only 24 of 35 clear pairs of films rightly, and wrongly makes nitride faster than silica in dilute HF, and Ge slower than Si in H₂O₂."], "members": [{"member": "SiF₃–OSiH₃", "note": "Associative. Its record lists a doubt.", "ωB97M-V": 34.2, "PBE0-D3(BJ)": 35.5, "r²SCAN-D4": 30.1, "LC-ωPBE-D3(BJ)": 38.6, "ωB97M-V in C-PCM": 36.2}, {"member": "Si(OSiH₃)F₂–OSiH₃", "note": "Associative.", "ωB97M-V": 45.8, "PBE0-D3(BJ)": 49.2, "r²SCAN-D4": 37.2, "LC-ωPBE-D3(BJ)": 53.1, "ωB97M-V in C-PCM": 46.7}], "agreement": {"margin": 4.0, "all methods": {"on_each_member's_sign": {"agree": 2, "disagree": 0}, "on_each_pair's_order": {"agree": 1, "disagree": 0}}, "PBE0-D3(BJ) against ωB97M-V": {"on_each_member's_sign": {"agree": 2, "disagree": 0}, "on_each_pair's_order": {"agree": 1, "disagree": 0}, "mean_difference": 2.35, "mean_absolute_difference_as_percent_of_the_mean_size": 5.9, "mean_absolute_difference_in_changes_between_members_as_percent_of_their_mean_size": 18.1}, "r²SCAN-D4 against ωB97M-V": {"on_each_member's_sign": {"agree": 2, "disagree": 0}, "on_each_pair's_order": {"agree": 1, "disagree": 0}, "mean_difference": -6.35, "mean_absolute_difference_as_percent_of_the_mean_size": 15.9, "mean_absolute_difference_in_changes_between_members_as_percent_of_their_mean_size": 38.8}, "LC-ωPBE-D3(BJ) against ωB97M-V": {"on_each_member's_sign": {"agree": 2, "disagree": 0}, "on_each_pair's_order": {"agree": 1, "disagree": 0}, "mean_difference": 5.85, "mean_absolute_difference_as_percent_of_the_mean_size": 14.6, "mean_absolute_difference_in_changes_between_members_as_percent_of_their_mean_size": 25.0}, "ωB97M-V in C-PCM against ωB97M-V": {"on_each_member's_sign": {"agree": 2, "disagree": 0}, "on_each_pair's_order": {"agree": 1, "disagree": 0}, "mean_difference": 1.45, "mean_absolute_difference_as_percent_of_the_mean_size": 3.6, "mean_absolute_difference_in_changes_between_members_as_percent_of_their_mean_size": 9.5}}}, {"quantity": "the path's highest free energy above the separate reactants at 25 °C, in kJ/mol", "methods_and_checks": ["Each cluster is a free molecule, whose name gives the bond that breaks after a dash, or as atoms 1 and 2 of its SMILES, and one step's rate isn't a film's etch rate. The functionals' values are def2-TZVPD single points by PySCF 2.15.1, in SMD water unless another continuum is named, on B3LYP-D4's structures, which a learned potential proposed, and with B3LYP-D4's vibrations. Any CCSD(T) is Psi4 1.11's DLPNO, with MP2's correction to the basis limit and ωB97M-V's solvation. The separate reactants are the cluster alone, and the etchant with its waters, each at 1 mol/L but for water, which is pure. Every method's barrier is along the path whose top is the lowest found by ωB97M-V, though it may start from a minimum beside that path, and every method's highest free energy is on that same path, which needn't be the lowest by the other methods. These calculations missed their check against measurements. ωB97M-V's barriers are 13 kJ/mol (17%) off on average for molecules in water, and order 49 of 53 clearly different pairs rightly, but its differences are about as far off as the measured ones are large. Against films' etch rates it's 27 kJ/mol (30%) off for Si, Ge and their compounds, and 44 (54%) too low for metals' oxides. It orders only 24 of 35 clear pairs of films rightly, and wrongly makes nitride faster than silica in dilute HF, and Ge slower than Si in H₂O₂."], "members": [{"member": "SiF₃–OSiH₃", "ωB97M-V": 34.2, "PBE0-D3(BJ)": 35.5, "r²SCAN-D4": 29.3, "LC-ωPBE-D3(BJ)": 38.6, "ωB97M-V in C-PCM": 36.2}, {"member": "Si(OSiH₃)F₂–OSiH₃", "ωB97M-V": 45.8, "PBE0-D3(BJ)": 49.2, "r²SCAN-D4": 34.5, "LC-ωPBE-D3(BJ)": 53.1, "ωB97M-V in C-PCM": 39.0}], "agreement": {"margin": 4.0, "all methods": {"on_each_member's_sign": {"agree": 2, "disagree": 0}, "on_each_pair's_order": {"agree": 0, "disagree": 0, "too_close_to_tell": 1}}, "PBE0-D3(BJ) against ωB97M-V": {"on_each_member's_sign": {"agree": 2, "disagree": 0}, "on_each_pair's_order": {"agree": 1, "disagree": 0}, "mean_difference": 2.35, "mean_absolute_difference_as_percent_of_the_mean_size": 5.9, "mean_absolute_difference_in_changes_between_members_as_percent_of_their_mean_size": 18.1}, "r²SCAN-D4 against ωB97M-V": {"on_each_member's_sign": {"agree": 2, "disagree": 0}, "on_each_pair's_order": {"agree": 1, "disagree": 0}, "mean_difference": -8.1, "mean_absolute_difference_as_percent_of_the_mean_size": 20.2, "mean_absolute_difference_in_changes_between_members_as_percent_of_their_mean_size": 55.2}, "LC-ωPBE-D3(BJ) against ωB97M-V": {"on_each_member's_sign": {"agree": 2, "disagree": 0}, "on_each_pair's_order": {"agree": 1, "disagree": 0}, "mean_difference": 5.85, "mean_absolute_difference_as_percent_of_the_mean_size": 14.6, "mean_absolute_difference_in_changes_between_members_as_percent_of_their_mean_size": 25.0}, "ωB97M-V in C-PCM against ωB97M-V": {"on_each_member's_sign": {"agree": 2, "disagree": 0}, "on_each_pair's_order": {"agree": 0, "disagree": 0, "too_close_to_tell": 1}, "mean_difference": -2.4, "mean_absolute_difference_as_percent_of_the_mean_size": 11.0, "mean_absolute_difference_in_changes_between_members_as_percent_of_their_mean_size": 75.9}}}]}